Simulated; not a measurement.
{"material": "P4₂/nmc HfO₂(100) on P-31m CaSb₂O₆(10-12)", "family": "junctions of semiconductors and insulators", "design": {"substrate": "CaSb2O6", "film": "HfO2 P4_2/nmc", "fit": 1}, "method": "One abrupt interface between two stoichiometric slabs in vacuum, at 0 K, with the film strained to the substrate. Indices are on the axes of each space group's standard setting. Each crystal was relaxed beforehand in r²SCAN+rVV10 in VASP. The learned potential PET-MAD ranked its faces and endings, and with D3 chose the arrangement, and but for magnetic metals and some other magnets set the film's thinning and inner displacements and each slab's far face, which DFT holds as they are. r²SCAN+rVV10 in our DFT code (PAW, 480 eV, dipole correction) relaxed up to 6 Å on each side of the interface, and the same atoms of each slab alone, for up to three pairs of endings. The values are those of the pair with the highest work of separation less the cost of its two cuts, which is the potential's less what the bare slabs gain in DFT. Band edges are those of the unstrained bulk crystals in HSE06, plus any spin–orbit shift from r²SCAN in VASP, lined up by the atoms' potentials in each slab's middle, and followed to the interface along any field there.", "check_against_measurements": {"summary": "The valence offsets were compared with published measurements on 103 pairs, whatever face was measured, and the conduction offsets on 40, many of them derived from measured gaps. They were 0.91 and 0.93 eV off (root mean square). Half of the valence offsets were within 0.38 eV, but 19 missed by over 1 eV, and the worst by 3.9 eV. Sorted afterwards, those with a face that is said to be made neutral by a partly filled plane, or with a warning of a field, did no better than predicting no change, and those with a gap of over 6 eV were about 1.2 eV off. The work and the dipole are unchecked. About a fifth of the library was added after this comparison: most of its magnets, ordered alloys and semimetals, every crystal of over 24 atoms, and those with Pr, Nd or a noble gas.", "properties": {"valence offset": {"bar": "missed, with a mean error in a change of 0.92 eV, against a bar of 0.35 and 1.76 for predicting no change", "least_change_taken_as_resolved": "0.95 eV"}, "conduction offset": {"bar": "missed, with a mean error in a change of 0.70 eV, against a bar of 0.35 and 1.42 for predicting no change", "least_change_taken_as_resolved": "0.95 eV"}}}, "warnings": ["Nothing tests how far the two crystals would react in time, or whether this interface could be grown. Other faces, endings or oxygen contents can give very different values."], "caution": "Some of these results are doubtful; see the notes after them.", "substrate": {"formula": "CaSb2O6", "space_group": "P-31m", "lattice_lengths_A": [5.253, 5.253, 4.989], "face": "(10-12)", "cells_in_the_ending": 1, "outer_planes_before_relaxing": "SbO, O₂ at 0.7 Å, CaO at 1.0 Å, O at 1.4 Å (the cut goes through a plane of SbO₂, and leaves it partly filled, with SbO)", "on_the_relaxed_bare_face": "each element's outermost atom lies at a depth of 0.0 Å for O, 0.8 Å for Sb and 1.2 Å for Ca", "hse06_gap_eV": 4.8, "r2scan_rvv10_gap_without_spin_orbit_coupling_eV": 3.64, "spin_orbit_coupling_included": true, "bare_ionisation_energy_eV": 8.83, "bare_electron_affinity_eV": 4.03}, "film": {"formula": "HfO2", "space_group": "P4_2/nmc", "lattice_lengths_A": [3.564, 3.564, 5.152], "face": "(100)", "cells_in_the_ending": 1, "outer_planes_before_relaxing": "HfO₂, HfO₂ at 1.8 Å", "on_the_relaxed_bare_face": "each element's outermost atom lies at a depth of 0.0 Å for O and 0.4 Å for Hf", "note": "The lattice lengths are the unstrained crystal's, and the bare levels the strained film's.", "hse06_gap_eV": 6.3, "r2scan_rvv10_gap_without_spin_orbit_coupling_eV": 5.16, "spin_orbit_coupling_included": true, "bare_ionisation_energy_eV": 7.56, "bare_electron_affinity_eV": 1.26}, "fit": "3 cells of HfO₂(100) on 1 of CaSb₂O₆(10-12), with [001] along [1-210], in 54.5 Å² and 180 atoms; the film is strained by +1.9% and −3.0% in the plane and +1.5% along its normal", "values": {"valence_offset_eV": 0.63, "conduction_offset_eV": 2.13, "work_of_separation_J_per_m2": 1.84, "shortest_distance_across_A": 1.99, "interface_dipole_eV": -0.64, "alignment": "staggered (type II), with the lower conduction edge in CaSb₂O₆ and the higher valence edge in HfO₂"}, "standard_errors": {}, "definitions": {"valence_offset_eV": "The film's valence edge less the substrate's.", "conduction_offset_eV": "The film's conduction edge less the substrate's.", "work_of_separation_J_per_m2": "The energy to part the interface into two relaxed slabs, with the film still strained.", "shortest_distance_across_A": "The shortest distance between an atom of the substrate and one of the film.", "interface_dipole_eV": "How far joining raises the film's levels against the substrate's, from where a common vacuum level puts them."}, "search": ["the learned potential PET-MAD, with D3's dispersion, relaxed 32 placings, and has a work of separation of 1.84 J/m² for this one", "CaSb₂O₆ ends, before relaxing and in one cell of its face, in SbO, O₂ at 0.7 Å, CaO at 1.0 Å, O at 1.4 Å (the cut goes through a plane of SbO₂, and leaves it partly filled, with SbO)", "HfO₂ ends, before relaxing and in one cell of its face, in HfO₂, HfO₂ at 1.8 Å"], "other_endings": [], "bonding": "shortest distance across 1.99 Å (O–Sb, the film's atom first); contacts within 1.17 times their covalent radii and 0.7 Å of both atoms' shortest: O–Sb 3.7 per nm² at 1.99–2.03 Å, Hf–O 7.3 per nm² at 2.05–2.45 Å, O–Ca 3.7 per nm² at 2.32–2.45 Å", "structure": {"cell_A": [[5.253, 0.0, 0.0], [0.0, 10.377, 0.0], [0.0, 0.0, 53.76]], "symbols": "O Sb O O Ca O O Sb O O Sb O O Ca O O Sb O O Sb O O Ca O O Sb O O Sb O O Ca O O Sb O O Sb O O Ca O O Sb O O Sb O O Ca O O Sb O O Sb O O Ca O O Sb O O Sb O O Ca O O Sb O O Sb O O Ca O O Sb O Hf O O Hf O O Hf O O Hf O O Hf O O Hf O O Hf O O Hf O O Hf O O Hf O O Hf O O Hf O O Hf O O Hf O O Hf O O Hf O O Hf O O Hf O O Hf O O Hf O O Hf O O Hf O O Hf O O Hf O O Hf O O Hf O O Hf O O Hf O O Hf O O Hf O O Hf O O Hf O O Hf O O", "substrate_atoms": 81, "positions_from_the_learned_potential_A": [[0.46, 4.65, 7.36], [0.31, 2.86, 8.14], [4.8, 1.28, 7.53], [3.6, 6.51, 8.14], [5.19, 9.67, 8.56], [1.99, 2.41, 8.74], [0.93, 7.49, 8.69], [5.2, 5.73, 8.98], [4.58, 3.85, 9.52], [3.24, 9.0, 9.55], [2.6, 7.09, 9.73], [1.62, 5.38, 10.03], [0.94, 0.02, 10.46], [2.64, 3.29, 10.66], [4.27, 6.44, 10.64], [3.6, 1.06, 11.02], [2.62, 9.73, 11.31], [1.91, 7.88, 11.46], [0.7, 2.53, 11.85], [5.24, 0.68, 12.08], [4.28, 9.32, 12.33], [3.61, 4.02, 12.65], [5.24, 7.16, 12.73], [1.66, 0.02, 12.95], [0.97, 5.05, 13.22], [5.25, 3.34, 13.53], [4.56, 1.48, 13.75], [3.32, 6.52, 14.03], [2.63, 4.67, 14.25], [1.66, 2.95, 14.56], [0.97, 7.99, 14.83], [2.63, 0.81, 14.98], [4.29, 4.01, 15.14], [3.59, 9.04, 15.41], [2.63, 7.33, 15.71], [1.93, 5.47, 15.94], [0.69, 0.13, 16.21], [0.0, 8.66, 16.44], [4.29, 6.94, 16.75], [3.59, 1.6, 17.02], [5.25, 4.8, 17.17], [1.66, 7.99, 17.32], [0.97, 2.66, 17.6], [5.25, 0.94, 17.9], [4.56, 9.46, 18.13], [3.32, 4.12, 18.4], [2.63, 2.27, 18.63], [1.66, 0.55, 18.93], [0.97, 5.59, 19.21], [2.63, 8.79, 19.36], [4.29, 1.61, 19.51], [3.59, 6.64, 19.78], [2.63, 4.93, 20.09], [1.93, 3.07, 20.32], [0.69, 8.11, 20.59], [0.0, 6.26, 20.82], [4.29, 4.54, 21.12], [3.57, 9.56, 21.41], [5.25, 2.4, 21.51], [1.66, 5.6, 21.71], [0.95, 0.26, 22.02], [5.24, 8.91, 22.27], [4.55, 7.06, 22.5], [3.33, 1.68, 22.74], [2.62, 10.23, 23.03], [1.63, 8.54, 23.34], [1.02, 3.16, 23.53], [2.62, 6.42, 23.77], [4.28, 9.57, 23.9], [3.68, 4.22, 23.98], [2.69, 2.55, 24.4], [2.0, 0.71, 24.77], [0.62, 5.74, 24.89], [0.03, 3.87, 25.1], [4.38, 2.12, 25.41], [3.41, 7.33, 25.82], [0.0, 10.24, 25.92], [1.81, 3.48, 25.96], [0.87, 8.15, 26.31], [5.05, 6.57, 26.51], [4.3, 4.7, 26.64], [3.5, 4.5, 46.01], [4.67, 6.23, 46.4], [2.19, 6.23, 46.31], [0.82, 6.23, 44.77], [4.9, 4.5, 44.52], [2.22, 4.5, 44.43], [2.87, 4.5, 42.46], [3.88, 6.23, 42.51], [1.25, 6.23, 42.65], [0.2, 6.23, 40.78], [4.39, 4.5, 40.78], [1.79, 4.5, 40.78], [2.79, 4.49, 38.97], [3.85, 6.22, 38.97], [1.2, 6.22, 38.97], [0.2, 6.23, 37.16], [4.39, 4.5, 37.17], [1.79, 4.5, 37.16], [2.79, 4.49, 35.36], [3.85, 6.22, 35.36], [1.2, 6.22, 35.36], [0.2, 6.23, 33.55], [4.39, 4.5, 33.55], [1.79, 4.5, 33.55], [2.66, 4.5, 31.68], [3.83, 6.14, 31.64], [1.18, 6.28, 31.7], [0.15, 6.28, 29.85], [4.27, 4.55, 29.61], [1.65, 4.56, 29.87], [2.7, 4.23, 28.05], [4.05, 6.78, 28.21], [1.3, 6.01, 27.79], [3.5, 7.96, 46.01], [4.67, 9.69, 46.4], [2.19, 9.69, 46.31], [0.82, 9.69, 44.77], [4.9, 7.96, 44.52], [2.22, 7.96, 44.43], [2.87, 7.96, 42.46], [3.88, 9.69, 42.51], [1.25, 9.69, 42.65], [0.2, 9.69, 40.78], [4.39, 7.96, 40.78], [1.79, 7.96, 40.78], [2.79, 7.95, 38.97], [3.85, 9.68, 38.97], [1.2, 9.68, 38.97], [0.2, 9.69, 37.16], [4.39, 7.96, 37.17], [1.79, 7.96, 37.16], [2.79, 7.95, 35.36], [3.85, 9.68, 35.36], [1.2, 9.68, 35.36], [0.2, 9.69, 33.55], [4.39, 7.96, 33.55], [1.79, 7.96, 33.55], [2.81, 7.94, 31.65], [3.8, 9.71, 31.93], [1.23, 9.57, 31.74], [0.35, 9.65, 29.91], [4.47, 8.06, 30.25], [1.79, 7.92, 29.68], [2.45, 8.11, 27.62], [3.69, 9.74, 27.57], [1.21, 9.97, 28.07], [3.5, 1.04, 46.01], [4.67, 2.77, 46.4], [2.19, 2.77, 46.31], [0.82, 2.77, 44.77], [4.9, 1.04, 44.52], [2.22, 1.04, 44.43], [2.87, 1.04, 42.46], [3.88, 2.77, 42.51], [1.25, 2.77, 42.65], [0.2, 2.77, 40.78], [4.39, 1.04, 40.78], [1.79, 1.04, 40.78], [2.79, 1.03, 38.97], [3.85, 2.76, 38.97], [1.2, 2.76, 38.97], [0.2, 2.77, 37.16], [4.39, 1.04, 37.17], [1.79, 1.04, 37.16], [2.79, 1.03, 35.36], [3.85, 2.76, 35.36], [1.2, 2.76, 35.36], [0.2, 2.77, 33.55], [4.39, 1.04, 33.55], [1.79, 1.04, 33.55], [2.82, 1.03, 31.82], [3.78, 2.8, 31.58], [1.09, 2.85, 31.71], [0.1, 2.79, 29.8], [4.32, 0.88, 29.89], [1.72, 0.99, 30.13], [2.77, 0.98, 28.42], [3.92, 2.6, 28.14], [1.4, 2.62, 28.25]], "relaxed_positions_A": [[0.46, 4.65, 7.36], [0.31, 2.86, 8.14], [4.8, 1.28, 7.53], [3.6, 6.51, 8.14], [5.19, 9.67, 8.56], [1.99, 2.41, 8.74], [0.93, 7.49, 8.69], [5.2, 5.73, 8.98], [4.58, 3.85, 9.52], [3.24, 9.0, 9.55], [2.6, 7.09, 9.73], [1.62, 5.38, 10.03], [0.94, 0.02, 10.46], [2.64, 3.29, 10.66], [4.27, 6.44, 10.64], [3.6, 1.06, 11.02], [2.62, 9.73, 11.31], [1.91, 7.88, 11.46], [0.7, 2.53, 11.85], [5.24, 0.68, 12.08], [4.28, 9.32, 12.33], [3.61, 4.02, 12.65], [5.24, 7.16, 12.73], [1.66, 0.02, 12.95], [0.97, 5.05, 13.22], [5.25, 3.34, 13.53], [4.56, 1.48, 13.75], [3.32, 6.52, 14.03], [2.63, 4.67, 14.25], [1.66, 2.95, 14.56], [0.97, 7.99, 14.83], [2.63, 0.81, 14.98], [4.29, 4.01, 15.14], [3.59, 9.04, 15.41], [2.63, 7.33, 15.71], [1.93, 5.47, 15.94], [0.69, 0.13, 16.21], [0.0, 8.66, 16.44], [4.29, 6.94, 16.75], [3.59, 1.6, 17.02], [5.25, 4.8, 17.17], [1.66, 7.99, 17.32], [0.97, 2.66, 17.6], [5.25, 0.94, 17.9], [4.56, 9.46, 18.13], [3.32, 4.12, 18.4], [2.63, 2.27, 18.63], [1.66, 0.55, 18.93], [0.97, 5.59, 19.21], [2.63, 8.79, 19.36], [4.29, 1.61, 19.51], [3.59, 6.64, 19.78], [2.63, 4.93, 20.09], [1.93, 3.07, 20.32], [0.69, 8.11, 20.59], [0.0, 6.26, 20.82], [4.29, 4.54, 21.12], [3.57, 9.56, 21.4], [5.25, 2.4, 21.52], [1.66, 5.6, 21.7], [0.95, 0.26, 22.0], [5.24, 8.91, 22.27], [4.55, 7.07, 22.5], [3.32, 1.68, 22.72], [2.61, 10.23, 23.02], [1.63, 8.54, 23.33], [1.01, 3.15, 23.52], [2.62, 6.43, 23.79], [4.27, 9.57, 23.88], [3.67, 4.21, 23.97], [2.68, 2.55, 24.38], [2.0, 0.7, 24.75], [0.62, 5.72, 24.88], [0.03, 3.85, 25.09], [4.36, 2.11, 25.39], [3.43, 7.33, 25.81], [0.02, 10.22, 25.93], [1.79, 3.44, 25.95], [0.89, 8.14, 26.3], [5.07, 6.55, 26.51], [4.31, 4.68, 26.63], [3.49, 4.5, 46.01], [4.65, 6.23, 46.39], [2.18, 6.23, 46.31], [0.81, 6.23, 44.77], [4.89, 4.5, 44.52], [2.21, 4.5, 44.43], [2.86, 4.5, 42.46], [3.87, 6.23, 42.51], [1.24, 6.23, 42.65], [0.19, 6.23, 40.78], [4.38, 4.5, 40.78], [1.78, 4.5, 40.78], [2.78, 4.5, 38.97], [3.84, 6.22, 38.97], [1.19, 6.22, 38.97], [0.19, 6.23, 37.16], [4.38, 4.5, 37.16], [1.78, 4.5, 37.16], [2.78, 4.5, 35.35], [3.84, 6.22, 35.36], [1.19, 6.22, 35.35], [0.19, 6.23, 33.55], [4.38, 4.5, 33.55], [1.78, 4.5, 33.55], [2.66, 4.5, 31.7], [3.84, 6.14, 31.63], [1.19, 6.28, 31.7], [0.15, 6.28, 29.86], [4.3, 4.55, 29.61], [1.68, 4.57, 29.87], [2.73, 4.24, 28.07], [4.06, 6.77, 28.2], [1.31, 6.0, 27.77], [3.49, 7.96, 46.01], [4.65, 9.69, 46.39], [2.18, 9.69, 46.31], [0.81, 9.69, 44.77], [4.89, 7.96, 44.52], [2.21, 7.96, 44.43], [2.86, 7.96, 42.46], [3.87, 9.69, 42.51], [1.24, 9.69, 42.65], [0.19, 9.69, 40.78], [4.38, 7.96, 40.78], [1.78, 7.96, 40.78], [2.78, 7.95, 38.97], [3.84, 9.68, 38.97], [1.19, 9.68, 38.97], [0.19, 9.69, 37.16], [4.38, 7.96, 37.16], [1.78, 7.96, 37.16], [2.78, 7.95, 35.35], [3.84, 9.68, 35.36], [1.19, 9.68, 35.35], [0.19, 9.69, 33.55], [4.38, 7.96, 33.55], [1.78, 7.96, 33.55], [2.81, 7.95, 31.66], [3.8, 9.71, 31.93], [1.22, 9.57, 31.73], [0.36, 9.65, 29.89], [4.47, 8.07, 30.24], [1.79, 7.92, 29.66], [2.47, 8.11, 27.61], [3.72, 9.73, 27.58], [1.23, 9.97, 28.04], [3.49, 1.04, 46.01], [4.65, 2.77, 46.39], [2.18, 2.77, 46.31], [0.81, 2.77, 44.77], [4.89, 1.04, 44.52], [2.21, 1.04, 44.43], [2.86, 1.04, 42.46], [3.87, 2.77, 42.51], [1.24, 2.77, 42.65], [0.19, 2.77, 40.78], [4.38, 1.04, 40.78], [1.78, 1.04, 40.78], [2.78, 1.04, 38.97], [3.84, 2.77, 38.97], [1.19, 2.76, 38.97], [0.19, 2.77, 37.16], [4.38, 1.04, 37.16], [1.78, 1.04, 37.16], [2.78, 1.04, 35.35], [3.84, 2.77, 35.36], [1.19, 2.76, 35.35], [0.19, 2.77, 33.55], [4.38, 1.04, 33.55], [1.78, 1.04, 33.55], [2.82, 1.03, 31.83], [3.78, 2.8, 31.59], [1.1, 2.84, 31.71], [0.12, 2.79, 29.8], [4.34, 0.88, 29.89], [1.73, 0.97, 30.12], [2.8, 0.98, 28.42], [3.94, 2.6, 28.14], [1.42, 2.63, 28.26]], "largest_force_eV_per_A": 0.042}, "notes_on_the_results": {"warnings": ["CaSb₂O₆'s bare levels, and so the dipole, are those of its partly filled plane, and may be far from a real surface's. So may the line-up, where the crystals hardly bond."]}, "run_times": ["structure search with the learned potential PET-MAD and D3 (180 atoms): 807 s on 16 vCPUs (AMD EPYC).", "r²SCAN+rVV10 potentials and edges of a bulk crystal in our DFT code, 2 runs (6 to 9 atoms): 4 s each on 16 vCPUs (AMD EPYC).", "HSE06 band edges of a bulk crystal in our DFT code, 2 runs (6 to 9 atoms): 7 to 10 s each on 16 vCPUs (AMD EPYC).", "r²SCAN+rVV10 relaxation of a slab in our DFT code, 3 runs (81 to 180 atoms): 99 to 1,212 s each on 16 vCPUs (AMD EPYC, Intel Xeon).", "r²SCAN+rVV10 single point of a slab in our DFT code, 3 runs (81 to 180 atoms): 39 to 231 s each on 16 vCPUs (AMD EPYC, Intel Xeon)."]}